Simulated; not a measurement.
{"property": "how strain changes a point defect's energies", "host": "α-quartz", "formula": "SiO2", "defect": "S on a site of O paired with an interstitial Cu", "symbol": "S_O–Cu_i", "method": "Plane-wave PAW DFT, in a supercell of 144 sites with one k-point away from Γ, Gaussian smearing of 0.01 eV and no symmetry, at 0 K and without vibrations, dispersion or spin–orbit coupling. Each charge starts from its own lowest site, structure and spin, which a search of many sites, rebonded shapes and random moves had found in r²SCAN and HSE06, without strain and with an older build. HSE06 relaxed the atoms to 0.005 eV/Å without strain, and to 0.01 at each strain of the series. DD-r²SCAN and r²SCAN each moved the atoms again, without strain. Each method has its own lattice and elastic constants, and its cutoff's middle is 510 eV in HSE06, 570 eV in DD-r²SCAN and 570 eV in r²SCAN. DD-r²SCAN is a dielectric-dependent global hybrid on r²SCAN, whose 41.7% of exact exchange is the inverse of r²SCAN's optical permittivity. G₀W₀ gives only the slope of the host's gap, on r²SCAN's orbitals and lattice and among 4×4×2 k-points, and warned that its gap or screening isn't converged. Each relaxed cell was searched for lower electronic states. A strained one starts from the unstrained structure and magnetic order, so another form may come lower under strain. Dipoles come from the stress less the perfect supercell's, averaged over the defect's own symmetry. Charged formation energies have Kumagai and Oba's correction, with r²SCAN's static permittivity and its slope in the strain. Their dipoles take the band edge's own slope, in place of the program's estimated offset.", "known_error": "Against measurements, and as a share of their mean size, HSE06 missed the volumes of 12 dopants in Si, Ge, GaAs and diamond by 20% on average, the pressure shifts of 16 levels in Si, Ge, GaAs and InP by 19%, and the traceless dipoles of 6 defects in Si and diamond by 26%, with every clear sign right. Most of those levels' shifts are largely the band's own. No other host was checked, and so no oxide or nitride.", "definitions": "Strain and stress are positive in tension. The conventional cell's a lies along x and its b in the plane of x and y, and tensors are listed as xx, yy, zz, yz, xz and xy. The elastic dipole is minus the formation energy's slope in the strain, with the atoms' chemical potentials fixed. The relaxation volume is that energy's slope in the pressure, where 1 Å³ is 6.24 meV/GPa. It's the crystal's change of volume at a fixed number of sites. An atom's listed neighbours are only its nearest, and may leave out bonds that are over about a tenth longer. A charged defect's values depend on where its electrons go, and have the Fermi level tied to the valence band's top unless they name the conduction band. Where a strain splits either edge, dipoles and slopes take its mean, while the series takes the highest valence state and the lowest conduction one. Under biaxial strain the crystal is a film on the named plane with a free face, and under uniaxial stress a bar along the named direction with free sides, both by linear elasticity. Slopes are for the printed orientation under each equivalent plane or direction. The series takes at each sign the one that lowers the energy most, as if the defect could turn. The values hold only for the printed form and its copies under the host's symmetry. Any form on an unlike site or along an unlike bond wasn't strained, though it can lie close in energy and have slopes of the other sign.", "notes": ["In this host relaxation volumes, and the slopes that follow from them, can depend on the supercell's size. In r²SCAN a larger supercell changed 5 of 14 tested states' relaxation volumes in this host by 12 to 26%.", "A charged state's volume from the pressure series' energies is rough in this host. A level that involves a strongly relaxed state can depend on the cell. ", "By the search it can also take the charge -1 and +2, at which it wasn't strained."], "host_crystal": {"space_group": "P3_221", "a_b_c_Å": {"HSE06": [4.982, 4.982, 5.467], "DD-r²SCAN": [4.904, 4.904, 5.392], "r²SCAN": [4.919, 4.919, 5.416]}, "volume_per_atom_Å3": {"HSE06": 13.06, "DD-r²SCAN": 12.48, "r²SCAN": 12.61}, "bulk_modulus_GPa": {"HSE06": 32, "DD-r²SCAN": 36, "r²SCAN": 38}, "elastic_constants_in_HSE06_GPa": {"C11": 87, "C12": -3, "C13": 7, "C14": 20, "C24": -20, "C33": 94, "C44": 55, "C56": 20, "C66": 45}, "band_gap_eV": {"HSE06": 7.7, "DD-r²SCAN": 10.63, "r²SCAN": 6.61}, "gap_under_pressure_meV_per_GPa": {"HSE06": 105.0, "DD-r²SCAN": 129.0, "r²SCAN": 93.1, "G₀W₀": 77.2}, "dipole_to_add_per_unit_charge_for_the_conduction_band_in_HSE06_eV": [3.5, 3.5, 3.0, 0.0, 0.0, 0.0]}, "states": [{"charge": 1, "net_spin_μB": 0, "structure_in_HSE06": {"point_group_within_0.1_Å": "1", "in_words": "One Cu lies between the sites, with 1 O at 1.97 Å, 1 S at 2.14 Å, 2 O at 2.29 to 2.37 Å and 1 Si at 2.72 Å. One S has 2 Si at 2.13 Å and 1 Cu at 2.14 Å, and lies 0.57 Å from a site of O, which in the perfect crystal has 2 neighbours at a mean 1.61 Å. The host's other largest moves are O by 0.41 Å, O by 0.38 Å, Si by 0.37 Å and Si by 0.36 Å.", "nearest_atoms_Å": ["Cu -0.35 0.68 0.75", "S 0.35 -0.68 -0.75", "O -1.79 1.77 1.53", "Si -1.65 -1.27 -1.16", "Si 1.41 -1.47 0.93", "O 0.06 2.85 0.14", "O 1.39 -0.27 2.03", "Si -1.40 3.19 0.76", "O 2.87 -1.64 0.29", "O -2.21 0.08 -1.81"]}, "Bader_charges_and_volumes_in_HSE06": "Cu +0.64 e and 14.5 Å³; S -1.32 e and 25.1 Å³; the perfect host's O -1.68 e and 18.2 Å³; the perfect host's Si +3.35 e and 2.7 Å³", "elastic_dipole_eV": {"HSE06": [7.7, 4.4, 5.1, 3.5, 2.1, 1.2], "DD-r²SCAN": [8.7, 5.0, 5.9, 3.2, 2.3, 1.0], "r²SCAN": [8.5, 5.8, 7.0, 3.0, 2.3, 1.6]}, "relaxation_volume_Å3": {"HSE06": 29.0, "DD-r²SCAN": 29.3, "r²SCAN": 29.8}, "relaxation_volume_with_the_Fermi_level_at_the_conduction_band_Å3": {"HSE06": 45.8, "DD-r²SCAN": 49.9, "r²SCAN": 44.7}, "slopes_of_the_formation_energy": {"meV_per_%_of_biaxial_strain": {"(0 0 1)": {"HSE06": -113, "DD-r²SCAN": -128, "r²SCAN": -126}}, "meV_per_%_of_strain_under_uniaxial_stress": {"[1 0 0]": {"HSE06": -58, "DD-r²SCAN": -63, "r²SCAN": -58}, "[1 1 0]": {"HSE06": -56, "DD-r²SCAN": -52, "r²SCAN": -59}, "[0 1 0]": {"HSE06": -49, "DD-r²SCAN": -49, "r²SCAN": -41}}}}], "agreement_of_the_methods": "Each of the defect's volumes and slopes has 3 methods. Of the 6 that aren't close to zero, they agree on every sign, and their range is a median 11% of the largest size.", "series_in_HSE06": {"hydrostatic_pressure": {"volume_change_%": [-1.5, 0.0, 1.5], "pressure_GPa": [0.52, 0.0, -0.45], "band_gap_eV": [7.754, 7.702, 7.649], "charge_+1": {"change_in_formation_energy_meV": [91, 0, -79], "the_same_at_the_conduction_band_meV": [143, 0, -132], "mean_distance_from_Cu_to_its_1_nearest_O_Å": [1.97, 1.966, 1.963], "mean_distance_from_S_to_its_2_nearest_Si_Å": [2.128, 2.133, 2.137]}}, "biaxial_strain_on_(0 0 1)": {"strain_%": [-2.0, -1.0, 0.0, 1.0, 2.0], "stress_GPa": [-1.82, -0.88, 0.0, 0.78, 1.53], "volume_change_per_unit_strain": 1.85, "band_gap_eV": [7.834, 7.768, 7.702, 7.633, 7.55], "rise_of_the_valence_top_beyond_its_mean_slope_meV": [-1, -1, 0, 4, 21], "charge_+1": {"change_in_formation_energy_meV": [244, 118, 0, -105, -186], "the_same_at_the_conduction_band_meV": [376, 183, 0, -174, -339], "mean_distance_from_Cu_to_its_1_nearest_O_Å": [1.969, 1.968, 1.966, 1.964, 1.962], "mean_distance_from_S_to_its_2_nearest_Si_Å": [2.121, 2.127, 2.133, 2.138, 2.144]}}, "uniaxial_stress_along_[1 0 0]_unless_another_is_named": {"strain_%": [-1.0, 0.0, 1.0], "stress_GPa": [-0.8, 0.0, 0.8], "volume_change_per_unit_strain": 0.89, "band_gap_eV": [7.733, 7.702, 7.657], "rise_of_the_valence_top_beyond_its_mean_slope_meV": [0, 0, 13], "charge_+1": {"direction": ["[0 1 0]", null, "[1 0 0]"], "change_in_formation_energy_meV": [51, 0, -45], "the_same_at_the_conduction_band_meV": [82, 0, -91], "mean_distance_from_Cu_to_its_1_nearest_O_Å": [1.963, 1.966, 1.961], "mean_distance_from_S_to_its_2_nearest_Si_Å": [2.132, 2.133, 2.137]}}}, "run_times": ["HSE06 relaxation and search for lower states of the perfect supercell, in the DFT code (144 atoms): 24 s on one H200.", "HSE06 relaxation and search for lower states, in the DFT code (145 atoms): 41 s on one H100.", "HSE06 relaxations and searches for lower states under strain of the perfect supercell, in the DFT code (144 atoms): 37 s on one H100.", "HSE06 relaxations and searches for lower states under strain of the perfect supercell, in the DFT code, 3 runs (144 atoms): 38 to 68 s each on one H200.", "HSE06 relaxations and searches for lower states under strain, in the DFT code (145 atoms): 165 s on one H100.", "DD-r²SCAN relaxation and search for lower states of the perfect supercell, in the DFT code (144 atoms): 47 s on one H200.", "DD-r²SCAN relaxation and search for lower states, in the DFT code (145 atoms): 43 s on one H100.", "r²SCAN relaxation and search for lower states of the perfect supercell, in the DFT code (144 atoms): 97 s on 8 vCPUs (AMD EPYC).", "r²SCAN relaxation and search for lower states, in the DFT code (145 atoms): 152 s on 8 vCPUs (AMD EPYC 9755)."]}